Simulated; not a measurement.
{"series": "The 180° wall on (010), with the tetragonal pattern kept and the polar layers in register, moving so that each oxygen stays within its own tetrahedron of cations, in HfO₂, with Al in place of Hf, with a charge of −1, at (0, 0, 0) of the non-polar parent's cell", "what_changes": "the biaxial strain", "about": "These values are gathered from the members' own records, and the series may have further members that aren't given here. A pair of members is compared in the methods that have both. The methods disagree on it if two put it in opposite orders, each by more than any stated margin, and it's otherwise too close to tell if one is within that margin. Signs are counted likewise. A percentage is null where the mean size is within the margin. Agreement between methods doesn't show that they're right.", "quantities": [{"quantity": "the defect's binding energy to the wall, in eV", "methods_and_checks": ["Plane-wave PAW DFT at 0 K in the DFT code. The structures are r²SCAN+rVV10's, and the other methods are single points on those, scaled to their own lattices. No measured binding energy was found. In cells of 1.5 to 2.25 times the area, those of 54 cases in wurtzites changed on average by 7% of their mean size (one more took another form), three in PbTiO₃ by 27% and nine in HfO₂ by 23%."], "members": [{"member": "−2%", "note": "At 1 of its places the flat wall was no minimum, and all or part of it moved with no barrier. At its lowest place the wall is partway through a step. Holding it there costs more for a larger area, so the binding depends on the defects' spacing.", "r²SCAN+rVV10": 0.219, "r²SCAN": 0.216, "PBEsol": 0.239, "LDA": 0.309, "HSE06": 0.267}, {"member": "−1%", "note": "At 2 of its places the flat wall was no minimum, and all or part of it moved with no barrier. At its lowest place the wall is partway through a step. Holding it there costs more for a larger area, so the binding depends on the defects' spacing.", "r²SCAN+rVV10": 0.239, "r²SCAN": 0.237, "PBEsol": 0.247, "LDA": 0.311, "HSE06": 0.272}, {"member": "0%", "note": "At 2 of its places the flat wall was no minimum, and all or part of it moved with no barrier.", "r²SCAN+rVV10": 0.295, "r²SCAN": 0.325, "PBEsol": 0.29, "LDA": 0.297, "HSE06": 0.319}, {"member": "+1%", "r²SCAN+rVV10": 0.483, "r²SCAN": 0.529, "PBEsol": 0.496, "LDA": 0.444, "HSE06": 0.546}], "agreement": {"margin": 0.02, "all methods": {"on_each_member's_sign": {"agree": 4, "disagree": 0}, "on_each_pair's_order": {"agree": 3, "disagree": 0, "too_close_to_tell": 3}}, "r²SCAN against r²SCAN+rVV10": {"on_each_member's_sign": {"agree": 4, "disagree": 0}, "on_each_pair's_order": {"agree": 5, "disagree": 0, "too_close_to_tell": 1}, "mean_difference": 0.0178, "mean_absolute_difference_as_percent_of_the_mean_size": 6.6, "mean_absolute_difference_in_changes_between_members_as_percent_of_their_mean_size": 21.1}, "PBEsol against r²SCAN+rVV10": {"on_each_member's_sign": {"agree": 4, "disagree": 0}, "on_each_pair's_order": {"agree": 5, "disagree": 0, "too_close_to_tell": 1}, "mean_difference": 0.009, "mean_absolute_difference_as_percent_of_the_mean_size": 3.7, "mean_absolute_difference_in_changes_between_members_as_percent_of_their_mean_size": 9.4}, "LDA against r²SCAN+rVV10": {"on_each_member's_sign": {"agree": 4, "disagree": 0}, "on_each_pair's_order": {"agree": 3, "disagree": 0, "too_close_to_tell": 3}, "mean_difference": 0.0313, "mean_absolute_difference_as_percent_of_the_mean_size": 16.4, "mean_absolute_difference_in_changes_between_members_as_percent_of_their_mean_size": 53.9}, "HSE06 against r²SCAN+rVV10": {"on_each_member's_sign": {"agree": 4, "disagree": 0}, "on_each_pair's_order": {"agree": 5, "disagree": 0, "too_close_to_tell": 1}, "mean_difference": 0.042, "mean_absolute_difference_as_percent_of_the_mean_size": 13.6, "mean_absolute_difference_in_changes_between_members_as_percent_of_their_mean_size": 15.6}}}, {"quantity": "the highest climb to pass the defect, in the harder direction, less the clean wall's barrier, in eV", "methods_and_checks": ["Plane-wave PAW DFT at 0 K in the DFT code. The structures are r²SCAN+rVV10's, and the other methods are single points on those, scaled to their own lattices. These barriers are for a periodic cell, and none has been checked against a measurement. In AlN eight defects' effects on one changed by 100% of their mean size, on average, in a cell of twice the area."], "members": [{"member": "−2%", "note": "At 1 of its places the flat wall was no minimum, and all or part of it moved with no barrier. At its lowest place the wall is partway through a step. Holding it there costs more for a larger area, so the binding depends on the defects' spacing. Band 3 has a well on its way. Between its images the highest climbs, upwards and downwards, are 0.17 and 0.11 eV in r²SCAN+rVV10, while the other values count only its top and its ends. The LDA's value may leave out a well halfway through the step.", "r²SCAN+rVV10": 0.219, "r²SCAN": 0.216, "PBEsol": 0.239, "LDA": 0.316, "HSE06": 0.267}, {"member": "−1%", "note": "At 2 of its places the flat wall was no minimum, and all or part of it moved with no barrier. At its lowest place the wall is partway through a step. Holding it there costs more for a larger area, so the binding depends on the defects' spacing. The LDA's value may leave out a well halfway through the step.", "r²SCAN+rVV10": 0.239, "r²SCAN": 0.237, "PBEsol": 0.248, "LDA": 0.311, "HSE06": 0.273}, {"member": "0%", "note": "At 2 of its places the flat wall was no minimum, and all or part of it moved with no barrier. The LDA's value may leave out a well halfway through the step.", "r²SCAN+rVV10": 0.296, "r²SCAN": 0.325, "PBEsol": 0.291, "LDA": 0.299, "HSE06": 0.32}, {"member": "+1%", "note": "The LDA's value may leave out a well halfway through the step.", "r²SCAN+rVV10": 0.484, "r²SCAN": 0.529, "PBEsol": 0.496, "LDA": 0.444, "HSE06": 0.547}], "agreement": {"margin": 0.02, "all methods": {"on_each_member's_sign": {"agree": 4, "disagree": 0}, "on_each_pair's_order": {"agree": 3, "disagree": 0, "too_close_to_tell": 3}}, "r²SCAN against r²SCAN+rVV10": {"on_each_member's_sign": {"agree": 4, "disagree": 0}, "on_each_pair's_order": {"agree": 5, "disagree": 0, "too_close_to_tell": 1}, "mean_difference": 0.0173, "mean_absolute_difference_as_percent_of_the_mean_size": 6.4, "mean_absolute_difference_in_changes_between_members_as_percent_of_their_mean_size": 20.5}, "PBEsol against r²SCAN+rVV10": {"on_each_member's_sign": {"agree": 4, "disagree": 0}, "on_each_pair's_order": {"agree": 5, "disagree": 0, "too_close_to_tell": 1}, "mean_difference": 0.009, "mean_absolute_difference_as_percent_of_the_mean_size": 3.7, "mean_absolute_difference_in_changes_between_members_as_percent_of_their_mean_size": 9.2}, "LDA against r²SCAN+rVV10": {"on_each_member's_sign": {"agree": 4, "disagree": 0}, "on_each_pair's_order": {"agree": 3, "disagree": 0, "too_close_to_tell": 3}, "mean_difference": 0.033, "mean_absolute_difference_as_percent_of_the_mean_size": 17.1, "mean_absolute_difference_in_changes_between_members_as_percent_of_their_mean_size": 56.3}, "HSE06 against r²SCAN+rVV10": {"on_each_member's_sign": {"agree": 4, "disagree": 0}, "on_each_pair's_order": {"agree": 5, "disagree": 0, "too_close_to_tell": 1}, "mean_difference": 0.0423, "mean_absolute_difference_as_percent_of_the_mean_size": 13.7, "mean_absolute_difference_in_changes_between_members_as_percent_of_their_mean_size": 15.4}}}]}